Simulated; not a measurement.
{"formula": "Sr2(PO4)Cl", "space_group": "Pbcm", "property": "orbital make-up of the electronic states", "method": {"name": "r²SCAN, with Löwdin's projections of the states", "program": "our DFT code", "known_error": "In our tests on 61 crystals, our DFT code and VASP agreed within 0.05 eV on a centre and 1 point on a share nine times in ten, but another choice of orbitals often changes a share by 10 to 60% of itself, and typically moves a centre by 0.1 eV, or by 0.3 for an early metal's d and 0.7 for a metal's p."}, "notes": ["Our DFT code projects the states on free atoms' orbitals, made orthogonal by Löwdin's method, and our own script averages over energy, so counts and shares are approximate.", "A shell's centre is the mean energy of the middle 80% of its filled states, over all its element's atoms, and its marks are the means around their 10% and 90% points. Its count includes its share of the bonds, so a formally empty shell has one too.", "What a shell has below the lowest energy that is counted, as in the 2s bands of N, O and F, is left out, so its count can be short.", "Energies are from the valence-band top, and states are counted down to −12 eV. A shell may have gaps between its marks, so its centre is a mean and needn't be a level. Weight in a distant band can pull a mark far out, and the centre too.", "The shares of the highest filled and the lowest empty state are means over any states that are degenerate with them. Those within 0.3 eV can differ, since a flatter band nearby can outweigh that state.", "The empty d shell of Sr is projected on for the shares, and not for the counts.", "The d shell of Sr is wide enough to take in part of the neighbours' states, so its weight in the filled states can be too high.", "The remaining notes are on the crystal's structure and ground state.", "The gap in r²SCAN is typically 20 to 30% too narrow, by our tests."], "caution": "Some of these results are doubtful; see the notes after them.", "values": {"filled_shells": {"P 3p": {"electrons_per_atom": 1.0, "centre_eV": -4.62, "lower_mark_eV": -4.9, "upper_mark_eV": -3.3}, "O 2p": {"electrons_per_atom": 5.1, "centre_eV": -2.27, "lower_mark_eV": -5.2, "upper_mark_eV": -0.4}, "Cl 3p": {"electrons_per_atom": 5.8, "centre_eV": -1.39, "lower_mark_eV": -2.2, "upper_mark_eV": -0.6}}, "shares_within_0.3_eV_of_the_valence_band_top_percent": {"O 2p": 91, "Cl 3p": 5, "Sr 4d": 2, "the rest": 1}, "shares_within_0.3_eV_of_the_conduction_band_bottom_percent": {"Sr 4d": 17, "O 2p": 1, "Cl 3p": 1, "the rest": 80}, "shares_of_the_highest_filled_state_percent": {"O 2p": 94, "Cl 3p": 3, "Sr 4d": 1, "the rest": 1}, "shares_of_the_lowest_empty_state_percent": {"Sr 4d": 14, "the rest": 85}}, "structure": {"cell": {"a": 6.427, "b": 7.356, "c": 11.299}, "sites": [["Sr", "4c", 0.1344, 0.25, 0], ["Sr", "4d", 0.373, 0.5341, 0.25], ["P", "4c", 0.6365, 0.25, 0], ["O", "8e", 0.2232, 0.5843, 0.0247], ["O", "8e", 0.4943, 0.2226, 0.6097], ["Cl", "4d", 0.0117, 0.292, 0.25]], "relaxed_in": "r²SCAN", "starting_structure": "a guess, made by putting other elements into another crystal's structure, and relaxing or resizing it with learned potentials"}, "ground_state": {"method": "r²SCAN", "program": "our DFT code", "energy_above_hull_meV_per_atom": 0, "magnetic_order": "none"}, "notes_on_the_results": {"notes": ["The rest of the states lies in shells that aren't named, such as most elements' outer s, or in no orbital, as between the atoms. At the conduction-band bottom it is so large that the named shells are a poor description. Most metals' empty p shells aren't projected on, so their neighbours' counts and shares take in part of that weight."]}, "run_times": {"this_property": ["Our DFT code, r²SCAN single point with density of states, 2 runs (32 atoms, 48 k-points, 360-point k-mesh for the density of states): 79 to 91 s each on 16 vCPUs (Intel Xeon).", "Of these, the runs added for the analysis of the shells (methods run: r²SCAN) used 21 vCPU-minutes.", "Of these, the runs added for the analysis of the band edges (methods run: r²SCAN) used 24 vCPU-minutes.", "A calculation may also rest on runs that weren't added for it."]}}